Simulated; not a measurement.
{"formula": "Y5Fe2Se2", "space_group": "Cmcm", "property": "altermagnetism and spin splitting", "method": {"name": "r²SCAN", "program": "dft", "known_error": "Its classing of a given order agreed with a second analysis for all 137 antiferromagnets in our tests, so it is as sure as the calculated order and structure."}, "notes": ["The remaining notes are on the crystal's structure and ground state.", "r²SCAN can give a metal moments that are too large, or that the real one lacks, and can choose the wrong order."], "caution": "The crystal's structure or ground state is in some doubt; see the notes after the results.", "structure": {"cell": {"a": 3.877, "b": 14.76, "c": 14.721}, "sites": [["Y", "4c", 0, 0.1045, 0.25], ["Y", "8f", 0, 0.25, 0.6163], ["Y", "8f", 0, 0.4603, 0.1143], ["Fe", "4c", 0, 0.3176, 0.25], ["Fe", "4c", 0, 0.904, 0.25], ["Se", "8f", 0, 0.1163, 0.0386]], "relaxed_in": "r²SCAN", "starting_structure": "a guess, made by putting other elements into another crystal's structure, and relaxing or resizing it with learned potentials"}, "values": {"is_altermagnet": false, "largest_spin_moment_within_a_sphere_μB": 2.3}, "ground_state": {"method": "r²SCAN", "program": "dft", "energy_above_hull_meV_per_atom": 74, "magnetic_order": "antiferromagnetic"}, "notes_on_the_results": {"notes": ["In the calculated order, spins are parallel out to 5.95 Å, and opposed in all of the Fe1–Fe2 pairs at 6.10 Å and in all at 7.23 Å. An element's sites are numbered as they come in the structure. The real crystal's pattern can be another.", "It isn't an altermagnet, since a translation takes one spin's atoms to the other's, which makes the two spins' bands the same at every k-point. None of the orders that were searched is one.", "The remaining notes are on the crystal's structure and ground state.", "In its magnetic order, a distortion shifts atoms by up to 0.02 Å, which is averaged out in the structure that is given."]}}